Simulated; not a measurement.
{"material": "P6₃/m PrBr₃(10-11) on I4/mmm Ba₂SnO₄(001)", "family": "junctions of semiconductors and insulators", "design": {"substrate": "Ba2SnO4", "film": "PrBr3", "fit": 1}, "method": "One abrupt interface between two stoichiometric slabs in vacuum, at 0 K, with the film strained to the substrate. Indices are on the axes of each space group's standard setting. Each crystal was relaxed beforehand in r²SCAN+rVV10 in VASP. The learned potential PET-MAD ranked its faces and endings, and with D3 chose the arrangement, and but for magnetic metals and some other magnets set the film's thinning and inner displacements and each slab's far face, which DFT holds as they are. r²SCAN+rVV10 in our DFT code (PAW, 480 eV, dipole correction) relaxed up to 6 Å on each side of the interface, and the same atoms of each slab alone, for up to three pairs of endings. The values are those of the pair with the highest work of separation less the cost of its two cuts, which is the potential's less what the bare slabs gain in DFT. Band edges are those of the unstrained bulk crystals in HSE06, plus any spin–orbit shift from r²SCAN in VASP, lined up by the atoms' potentials in each slab's middle, and followed to the interface along any field there.", "check_against_measurements": {"summary": "The valence offsets were compared with published measurements on 103 pairs, whatever face was measured, and the conduction offsets on 40, many of them derived from measured gaps. They were 0.91 and 0.93 eV off (root mean square). Half of the valence offsets were within 0.38 eV, but 19 missed by over 1 eV, and the worst by 3.9 eV. Sorted afterwards, those with a face that is said to be made neutral by a partly filled plane, or with a warning of a field, did no better than predicting no change, and those with a gap of over 6 eV were about 1.2 eV off. The work and the dipole are unchecked. About a fifth of the library was added after this comparison: most of its magnets, ordered alloys and semimetals, every crystal of over 24 atoms, and those with Pr, Nd or a noble gas.", "properties": {"valence offset": {"bar": "missed, with a mean error in a change of 0.92 eV, against a bar of 0.35 and 1.76 for predicting no change", "least_change_taken_as_resolved": "0.95 eV"}, "conduction offset": {"bar": "missed, with a mean error in a change of 0.70 eV, against a bar of 0.35 and 1.42 for predicting no change", "least_change_taken_as_resolved": "0.95 eV"}}}, "known_limit": "Our DFT code often warns that a k-mesh, which is shifted off Γ, lacks the crystal's symmetry. For 107 bulk crystals with that warning, the HSE06 gaps were within 0.1 eV of VASP's. Its effect on the slabs is untested.", "warnings": ["The 4f electrons of Pr are held in the core, as for a trivalent atom, by pslibrary's PAW files with an added f projector that was set by agreement with VASP.", "In real PrBr₃, 4f levels can lie inside this gap, which may then be narrower by over 1 eV, with a higher valence edge, and neither code has them.", "Nothing tests how far the two crystals would react in time, or whether this interface could be grown. Other faces, endings or oxygen contents can give very different values."], "substrate": {"formula": "Ba2SnO4", "space_group": "I4/mmm", "lattice_lengths_A": [4.144, 4.144, 13.277], "face": "(001)", "cells_in_the_ending": 1, "outer_planes_before_relaxing": "BaO, SnO₂ at 2.1 Å", "on_the_relaxed_bare_face": "each element's outermost atom lies at a depth of 0.0 Å for O, 0.1 Å for Ba and 2.0 Å for Sn", "hse06_gap_eV": 4.42, "r2scan_rvv10_gap_without_spin_orbit_coupling_eV": 3.47, "spin_orbit_coupling_included": true, "bare_ionisation_energy_eV": 4.86, "bare_electron_affinity_eV": 0.43}, "film": {"formula": "PrBr3", "space_group": "P6_3/m", "lattice_lengths_A": [7.934, 7.934, 4.442], "face": "(10-11)", "cells_in_the_ending": 1, "outer_planes_before_relaxing": "Br, Br at 0.4 Å, PrBr at 1.3 Å, PrBr at 2.1 Å", "on_the_relaxed_bare_face": "each element's outermost atom lies at a depth of 0.0 Å for Br and 1.5 Å for Pr", "note": "The lattice lengths are the unstrained crystal's, and the bare levels the strained film's.", "hse06_gap_eV": 4.31, "r2scan_rvv10_gap_without_spin_orbit_coupling_eV": 3.87, "spin_orbit_coupling_included": true, "bare_ionisation_energy_eV": 7.69, "bare_electron_affinity_eV": 3.38}, "fit": "1 cell of PrBr₃(10-11) on 4 of Ba₂SnO₄(001), with [1-210] along [010], in 68.7 Å² and 124 atoms; the film is strained by +4.5% and +1.3% in the plane and −2.0% along its normal", "values": {"valence_offset_eV": -2.43, "conduction_offset_eV": -2.54, "work_of_separation_J_per_m2": 0.24, "shortest_distance_across_A": 3.25, "interface_dipole_eV": 0.4, "alignment": "staggered (type II), with the lower conduction edge in PrBr₃ and the higher valence edge in Ba₂SnO₄"}, "standard_errors": {}, "definitions": {"valence_offset_eV": "The film's valence edge less the substrate's.", "conduction_offset_eV": "The film's conduction edge less the substrate's.", "work_of_separation_J_per_m2": "The energy to part the interface into two relaxed slabs, with the film still strained.", "shortest_distance_across_A": "The shortest distance between an atom of the substrate and one of the film.", "interface_dipole_eV": "How far joining raises the film's levels against the substrate's, from where a common vacuum level puts them."}, "search": ["the learned potential PET-MAD, with D3's dispersion, relaxed 32 placings, and has a work of separation of 0.39 J/m² for this one", "Ba₂SnO₄ ends, before relaxing and in one cell of its face, in BaO, SnO₂ at 2.1 Å", "PrBr₃ ends, before relaxing and in one cell of its face, in Br, Br at 0.4 Å, PrBr at 1.3 Å, PrBr at 2.1 Å", "the potential has no spin, and was given La in place of Pr"], "other_endings": [], "bonding": "shortest distance across 3.25 Å (Br–Ba, the film's atom first); contacts within 1.17 times their covalent radii and 0.7 Å of both atoms' shortest: Br–Ba 5.8 per nm² at 3.25–3.73 Å", "structure": {"cell_A": [[-8.288, 0.0, 0.0], [-4.144, -8.288, 0.0], [0.0, 0.0, 51.84]], "symbols": "O Ba Sn O O Ba O O Ba Sn O O Ba O O Ba Sn O O Ba O O Ba Sn O O Ba O O Ba Sn O O Ba O O Ba Sn O O Ba O O Ba Sn O O Ba O O Ba Sn O O Ba O O Ba Sn O O Ba O O Ba Sn O O Ba O O Ba Sn O O Ba O O Ba Sn O O Ba O Br Br Br Pr Pr Br Br Br Br Br Br Pr Pr Br Br Br Br Br Br Pr Pr Br Br Br Br Br Br Pr Pr Br Br Br Br Br Br Pr Pr Br Br Br", "substrate_atoms": 84, "positions_from_the_learned_potential_A": [[-8.29, -4.14, 6.75], [-6.22, -2.07, 6.85], [-8.29, -4.14, 8.79], [-6.22, -4.14, 8.79], [-8.29, -2.07, 8.79], [-6.22, -2.07, 10.74], [-8.29, -4.14, 10.86], [-6.22, -2.07, 13.36], [-8.29, -4.14, 13.48], [-6.22, -2.07, 15.43], [-8.29, -2.07, 15.43], [-6.22, -4.14, 15.43], [-4.14, -0.0, 17.37], [-6.22, -2.07, 17.5], [-8.3, -4.14, 19.97], [-6.21, -2.08, 20.13], [-8.29, -4.13, 22.05], [-6.21, -4.14, 22.01], [-8.29, -2.07, 22.02], [-6.22, -2.06, 24.04], [-8.31, -8.24, 24.07], [-4.15, -4.14, 6.75], [-2.07, -2.07, 6.85], [-4.15, -4.14, 8.79], [-2.07, -4.14, 8.79], [-4.15, -2.07, 8.79], [-2.08, -2.07, 10.74], [-4.14, -4.14, 10.86], [-2.07, -2.07, 13.36], [-4.14, -4.14, 13.48], [-2.07, -2.07, 15.43], [-4.14, -2.07, 15.43], [-10.36, -4.14, 15.43], [-0.0, -0.0, 17.37], [-2.07, -2.07, 17.5], [-4.13, -4.13, 19.99], [-2.08, -2.08, 20.14], [-4.14, -4.15, 22.07], [-2.07, -4.14, 22.07], [-4.14, -2.08, 22.09], [-2.07, -2.05, 24.08], [-8.26, -0.02, 24.08], [-8.29, -8.28, 6.75], [-6.22, -6.22, 6.85], [-8.29, -8.29, 8.79], [-6.22, -8.29, 8.79], [-8.29, -6.21, 8.79], [-6.22, -6.22, 10.74], [-8.29, -8.28, 10.86], [-6.22, -6.22, 13.36], [-8.29, -8.29, 13.48], [-6.22, -6.22, 15.43], [-8.29, -6.22, 15.43], [-6.22, -8.29, 15.43], [-4.14, -4.14, 17.37], [-6.22, -6.22, 17.5], [-4.14, -0.02, 19.98], [-6.21, -6.22, 20.12], [-4.15, -0.0, 22.05], [-2.07, -0.0, 22.04], [-8.29, -6.21, 22.01], [-6.23, -6.21, 23.95], [-4.17, -4.19, 24.11], [-4.15, -8.28, 6.75], [-10.36, -6.22, 6.85], [-4.15, -8.29, 8.79], [-10.36, -8.29, 8.79], [-4.15, -6.21, 8.79], [-10.36, -6.22, 10.74], [-4.14, -8.28, 10.86], [-10.36, -6.22, 13.36], [-12.43, -8.29, 13.48], [-10.36, -6.22, 15.43], [-4.14, -6.22, 15.43], [-10.36, -8.29, 15.43], [-8.29, -4.14, 17.37], [-10.36, -6.22, 17.5], [-4.15, -8.28, 19.97], [-10.36, -6.22, 20.13], [-8.28, -0.0, 22.05], [-6.21, -0.01, 22.02], [-4.13, -6.22, 22.02], [-10.33, -6.21, 24.05], [-8.26, -4.13, 24.07], [-10.95, -7.74, 45.09], [-9.26, -3.98, 45.0], [-3.35, -0.6, 44.44], [-8.79, -1.18, 43.61], [-8.8, -6.39, 43.16], [-5.51, -6.5, 42.91], [-7.48, -3.57, 42.11], [-6.58, -0.1, 41.67], [-2.59, -4.82, 41.46], [-1.79, -1.3, 40.93], [-7.89, -6.64, 40.22], [-4.61, -6.91, 40.03], [-8.79, -3.82, 39.37], [-5.51, -4.09, 39.21], [-7.5, -1.15, 38.45], [-10.74, -5.95, 38.02], [-2.66, -2.38, 37.69], [-5.9, -7.18, 37.27], [-7.89, -4.24, 36.51], [-4.61, -4.51, 36.35], [-8.79, -1.38, 35.71], [-5.51, -1.65, 35.56], [-11.64, -6.99, 34.79], [-2.45, -3.51, 34.37], [-6.81, -8.22, 34.04], [-5.9, -4.74, 33.61], [-7.89, -1.79, 32.85], [-4.61, -2.06, 32.7], [-4.67, -7.25, 32.09], [-9.66, -7.52, 31.85], [-3.33, -4.58, 31.09], [-2.54, -1.04, 30.57], [-6.84, -5.75, 30.4], [-5.92, -2.31, 29.9], [-12.0, -7.66, 29.16], [-8.81, -7.81, 28.98], [-4.62, -4.74, 28.45], [-10.07, -5.3, 27.53], [-4.11, -2.0, 27.06], [-6.59, -6.63, 27.15]], "relaxed_positions_A": [[-8.29, -4.14, 6.75], [-6.22, -2.07, 6.85], [-8.29, -4.14, 8.79], [-6.22, -4.14, 8.79], [-8.29, -2.07, 8.79], [-6.22, -2.07, 10.74], [-8.29, -4.14, 10.86], [-6.22, -2.07, 13.36], [-8.29, -4.14, 13.48], [-6.22, -2.07, 15.43], [-8.29, -2.07, 15.43], [-6.22, -4.14, 15.43], [-4.14, 0.0, 17.37], [-6.22, -2.07, 17.5], [-8.3, -4.14, 20.0], [-6.21, -2.07, 20.12], [-8.29, -4.13, 22.07], [-6.21, -4.13, 22.05], [-8.29, -2.07, 22.05], [-6.23, -2.06, 24.02], [-8.32, -8.25, 24.11], [-4.15, -4.14, 6.75], [-2.07, -2.07, 6.85], [-4.15, -4.14, 8.79], [-2.07, -4.14, 8.79], [-4.15, -2.07, 8.79], [-2.08, -2.07, 10.74], [-4.14, -4.14, 10.86], [-2.07, -2.07, 13.36], [-4.14, -4.14, 13.48], [-2.07, -2.07, 15.43], [-4.14, -2.07, 15.43], [-10.36, -4.14, 15.43], [0.0, 0.0, 17.37], [-2.07, -2.07, 17.5], [-4.13, -4.13, 20.02], [-2.08, -2.07, 20.13], [-4.14, -4.14, 22.1], [-2.08, -4.14, 22.11], [-4.14, -2.08, 22.12], [-2.05, -2.05, 24.05], [-8.27, -0.02, 24.11], [-8.29, -8.28, 6.75], [-6.22, -6.22, 6.85], [-8.29, -8.29, 8.79], [-6.22, -8.29, 8.79], [-8.29, -6.21, 8.79], [-6.22, -6.22, 10.74], [-8.29, -8.28, 10.86], [-6.22, -6.22, 13.36], [-8.29, -8.29, 13.48], [-6.22, -6.22, 15.43], [-8.29, -6.22, 15.43], [-6.22, -8.29, 15.43], [-4.14, -4.14, 17.37], [-6.22, -6.22, 17.5], [-4.14, -0.03, 20.0], [-6.21, -6.21, 20.12], [-4.15, -0.0, 22.07], [-2.07, -0.0, 22.07], [-8.29, -6.21, 22.04], [-6.23, -6.21, 23.93], [-4.18, -4.19, 24.17], [-4.15, -8.28, 6.75], [-10.36, -6.22, 6.85], [-4.15, -8.29, 8.79], [-10.36, -8.29, 8.79], [-4.15, -6.21, 8.79], [-10.36, -6.22, 10.74], [-4.14, -8.28, 10.86], [-10.36, -6.22, 13.36], [-12.43, -8.29, 13.48], [-10.36, -6.22, 15.43], [-4.14, -6.22, 15.43], [-10.36, -8.29, 15.43], [-8.29, -4.14, 17.37], [-10.36, -6.22, 17.5], [-4.15, -8.27, 20.0], [-10.37, -6.21, 20.12], [-8.28, -0.0, 22.07], [-6.22, -0.01, 22.05], [-4.14, -6.21, 22.06], [-10.34, -6.22, 24.02], [-8.27, -4.13, 24.1], [-10.95, -7.67, 44.94], [-9.26, -3.91, 44.85], [-3.35, -0.53, 44.3], [-8.79, -1.11, 43.47], [-8.8, -6.32, 43.01], [-5.51, -6.43, 42.76], [-7.48, -3.5, 41.97], [-6.58, -0.03, 41.52], [-2.59, -4.75, 41.31], [-1.79, -1.22, 40.78], [-7.89, -6.57, 40.08], [-4.61, -6.84, 39.89], [-8.79, -3.75, 39.22], [-5.51, -4.02, 39.07], [-7.5, -1.08, 38.3], [-10.74, -5.88, 37.88], [-2.66, -2.31, 37.55], [-5.9, -7.11, 37.12], [-7.89, -4.16, 36.36], [-4.61, -4.44, 36.2], [-8.79, -1.31, 35.57], [-5.51, -1.58, 35.41], [-11.64, -6.92, 34.65], [-2.45, -3.44, 34.22], [-6.81, -8.15, 33.89], [-5.9, -4.67, 33.47], [-7.89, -1.72, 32.71], [-4.61, -1.99, 32.55], [-4.67, -7.21, 31.92], [-9.65, -7.49, 31.76], [-3.34, -4.58, 31.0], [-2.52, -1.06, 30.51], [-6.83, -5.77, 30.35], [-5.94, -2.35, 29.86], [-12.01, -7.71, 29.09], [-8.78, -7.84, 28.88], [-4.6, -4.75, 28.33], [-10.03, -5.31, 27.59], [-4.08, -1.99, 27.07], [-6.57, -6.66, 27.13]], "largest_force_eV_per_A": 0.047}, "run_times": ["structure search with the learned potential PET-MAD and D3 (124 atoms): 216 s on 16 vCPUs (AMD EPYC).", "r²SCAN+rVV10 potentials and edges of a bulk crystal in our DFT code, 2 runs (7 to 8 atoms): 5 to 11 s each on 16 vCPUs (AMD EPYC, Intel Xeon).", "HSE06 band edges of a bulk crystal in our DFT code (7 atoms): 8 s on 16 vCPUs (Intel Xeon).", "HSE06 band edges of a bulk crystal in our DFT code (8 atoms): 16 s on 16 vCPUs (AMD EPYC).", "r²SCAN+rVV10 relaxation of a slab in our DFT code, 3 runs (40 to 124 atoms): 34 to 280 s each on 16 vCPUs (AMD EPYC, Intel Xeon).", "r²SCAN+rVV10 single point of a slab in our DFT code, 3 runs (40 to 124 atoms): 39 to 259 s each on 16 vCPUs (AMD EPYC, Intel Xeon)."]}